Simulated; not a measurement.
{"series": "Zn in place of Ta at the dislocations of Ta", "what_changes": "the dislocation", "about": "These values are gathered from the members' own records, and the series may have further members that aren't given here. A pair of members is compared in the methods that have both. The methods disagree on it if two put it in opposite orders, each by more than any stated margin, and it's otherwise too close to tell if one is within that margin. Signs are counted likewise. A percentage is null where the mean size is within the margin. Agreement between methods doesn't show that they're right.", "quantities": [{"quantity": "the binding energy at the best place found, in eV (positive for attraction)", "methods_and_checks": ["Plane-wave PAW DFT, on periodic arrays of dislocations 1 to 4 nm apart. PBEsol relaxed the structures, or RPBE those of Fe, Co and Ni, and the other methods are single points. This kind of calculation narrowly missed its check against measurements. r²SCAN gave 9 of 13 bindings within a factor of 1.5 (median error 18%), while H in Al, N in Fe, O in Ta and Ag in Al were 36 to 70% too weak. Differences between like cases had 13 of 16 signs right, but a median error of 53%, where 50% was allowed. That covers only the hosts Al, Fe, Ni, Cu, Ag, Ta and W."], "members": [{"member": "1/2⟨111⟩ 71° mixed dislocation", "PBEsol": 0.66, "r²SCAN": 0.72, "RPBE": 0.63}, {"member": "1/2⟨111⟩ edge dislocation", "PBEsol": 0.61, "r²SCAN": 0.62, "RPBE": 0.54}, {"member": "1/2⟨111⟩ screw dislocation", "PBEsol": 0.28, "r²SCAN": 0.3, "RPBE": 0.28}, {"member": "⟨100⟩ edge dislocation", "PBEsol": 1.43, "r²SCAN": 1.49, "RPBE": 1.29}], "agreement": {"margin": 0.03, "all methods": {"on_each_member's_sign": {"agree": 4, "disagree": 0}, "on_each_pair's_order": {"agree": 6, "disagree": 0}}, "r²SCAN against PBEsol": {"on_each_member's_sign": {"agree": 4, "disagree": 0}, "on_each_pair's_order": {"agree": 6, "disagree": 0}, "mean_difference": 0.0375, "mean_absolute_difference_as_percent_of_the_mean_size": 5.0, "mean_absolute_difference_in_changes_between_members_as_percent_of_their_mean_size": 5.4}, "RPBE against PBEsol": {"on_each_member's_sign": {"agree": 4, "disagree": 0}, "on_each_pair's_order": {"agree": 6, "disagree": 0}, "mean_difference": -0.06, "mean_absolute_difference_as_percent_of_the_mean_size": 8.1, "mean_absolute_difference_in_changes_between_members_as_percent_of_their_mean_size": 13.1}}}]}